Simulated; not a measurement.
{"film": "amorphous In–Zn oxide (In:Zn = 1:3)", "defect": "an oxygen vacancy", "series": "Oxygen vacancies in amorphous In–Zn oxide (In:Zn = 1:3), from site to site", "method": "Plane-wave PAW DFT in our DFT code, at the one k-point (¼, ¼, ¼) and at the film's own fixed lattice. r²SCAN found the structures, with the middle of a smooth cutoff at 330 eV in the searches and then at 540 eV. HSE06, DD-PBE0 and HISS are single points at those structures, at 510 eV. DD-PBE0 has 1/ε∞ = 0.252 of exact exchange, by the film's calculated ε∞, and HISS is a double range-separated hybrid. An even number of electrons was relaxed without spin, and then tested for a lower magnetic state in r²SCAN, but in the hybrids only at saddles with a narrow gap. \"HSE06, relaxed\" is no single point, but has each structure converged again in HSE06. At each charge DFT relaxed starting structures about the site, and for a full shell that stayed there a learned potential proposed more. The lowest form at the site was taken, which needn't be the lowest in the cell. Where hops were searched, it then settled, step by step, into any lower minimum that it reaches with its electrons kept, either over less than 0.2 eV or, if that minimum is no hop away, by a way no higher than its lowest hop. Values are for the settled form unless they say otherwise. A vacancy lies at that O site of the perfect film which is left over when all O are matched to those by the least movement, so it can move while trapped electrons stay on some of the same metals. An ionised one often settles at another site, and its main level then includes that move. Annealing, which wasn't done, would let an ionised one find lower sites and the glass close up further about it, and so raise its levels. A hop moves an O or H by over 1.5 Å to another site, or changes what an H is bonded to. It keeps any trapped electrons at every minimum and saddle on its way, and in r²SCAN has a barrier back of at least 0.15 eV. Its barrier is r²SCAN's highest saddle over the start, with no zero-point energy or correction for images. Where it has several, those within 0.1 eV of that one were tested too, and some lower ones, as where its prefactor is large. Its rate adds the waiting time over any of them that lengthens the wait by a quarter or more in some method. An untested one may still be the slowest. A rate is along that one way, and counts no time in any minimum but the start. A hop's end may fall further. A single hop may be undone, so these aren't the activation energies of diffusion. Climbing-image nudged elastic bands (NEBs) ran towards the likeliest neighbouring minima. A saddle was sought at each hump, and any that converged was relaxed down both sides, until saddles, or NEBs with no hump, joined the two ends, or a few rounds had run. The lowest hops found are given, with each sort of end in turn. Rates are from harmonic transition-state theory with quantum modes and no thermal expansion, times Skodje and Truhlar's tunnelling factor for a parabolic barrier. A prefactor is one saddle's rate divided by exp(−barrier/kT), so it includes the zero-point energy, which the barrier leaves out. Every method's rate has r²SCAN's prefactor, in which any other mode within 15 cm⁻¹ of zero counts as 15. The modes are the whole cell's, at the lower cutoff. Structures and charges are r²SCAN's. In, Ga and Zn count as bonded to O within 2.65, 2.35 and 2.5 Å, and to H within 2.45, 2.2 and 2.25. A bond to O is broken or made if it passes that by 0.15 Å on both sides. Coordinates are in Å from the O, the vacant site, the H or the middle of two H.", "film's_making": "The film is modelled by 7 cubic, periodic and stoichiometric cells of 153 atoms, with no surface and no hydrogen of their own. A learned potential cooled each from a melt, at 30 K/ps from 1,900 to 700 K, at no pressure. Most compositions were cooled more slowly, but those like this one then tend to crystallise. 3 more of this film's cells were dropped for beginning to crystallise. r²SCAN relaxed the cells to zero pressure, though a cube keeps a shear stress of about 1 GPa, and aged them: it put a vacancy (neutral, and +2) or a proton at each O, or a hydride beside each metal atom, relaxed, undid that and relaxed again, and kept any form that was over 0.04 eV lower with no O–O or metal–metal bond. A wider search can still find lower ones. A sputtered or ALD film isn't made so, and its structure may differ.", "known_errors": "At 34 sites r²SCAN's search was repeated with twice the effort and another seed. Of their 50 lowest barriers, 37 stayed within 0.05 eV. The rest moved by a median of 24%, and three several-fold, mostly as the defect began in another form. At the full cutoff and with opposite finite differences, 12 hops' r²SCAN prefactors moved by 0.08 of a decade (root mean square; 20%), but the harmonic approximation itself wasn't tested. Converged again in cells eight times as large, in r²SCAN at the lower cutoff, 61 barriers moved by 0.10 eV (root mean square; 12% of their mean), and most where the defect rearranges the film widely. Nine more had saddles whose filled level lay over r²SCAN's conduction edge or within 0.3 eV of it, and at least four of those ionised. Even with their electrons kept at the defect, the nine fell by 25% on average (17% in HSE06 at those structures), and two by over 75%. At the same structures, 31 r²SCAN barriers differed in VASP by 0.05 eV (root mean square; 6%). Against the RPA at the same structures, 36 barriers of defects with H were on average 12% lower in r²SCAN, and 7 to 8% in HSE06 and DD-PBE0, while HISS's scattered by 12%. For 24 of bare vacancies, the root mean square difference was 5% in HSE06 and DD-PBE0, 10% in r²SCAN and 14% in HISS. ", "lab_check": "We found no measured barrier or rate that is known to be this defect's, so these values are unchecked. Models of films' anneals and transistors' drift that were built on like calculations have missed their tests against measurements.", "cell": {"atoms": "In18 Zn54 O81", "side_Å": 12.36, "film's_density_g/cm³": 6.03}, "site": "cell 4, site 100 (InZn3), an O that was chosen at random, apart from its cell's others", "charges": [{"charge": "+2", "start": {"vacant_O_site_in_the_perfect_film,_which_isn't_the_chosen_one": {"its_metals_(and_how_many_O_each_has)": "Zn at 1.99 Å (5 O), Zn at 2.04 Å (4 O), Zn at 2.08 Å (4 O), In at 2.19 Å (6 O)", "Bader_charge_e": -1.3, "electron's_potential_energy_over_the_mean_at_O_eV": 0.53}}, "search": "22 relaxations at neighbouring places, 46 NEBs and 48 saddles", "hops": [{"hop": "the vacancy moves", "saddles_on_the_way": 2, "at_the_highest": "a rearrangement on the way", "film's_change": {"furthest_move": "O by 1.52 Å", "move_over_0.5_Å": "6 O, 4 Zn and 1 In", "bonds_broken": "2 In–O and 6 Zn–O", "bonds_made": "2 In–O and 6 Zn–O"}, "saddle": {"its_unstable_mode_moves_most": "O", "moving_O's_metals": "Zn at 1.93 Å (5 O), In at 2.10 Å (5 O), In at 2.20 Å (5 O)", "atoms_within_3.5_Å_of_the_moving_O_xyz": "O 0.00 0.00 0.00; Zn 0.47 -1.77 0.63; In -0.50 0.34 -2.01; In -0.74 1.84 0.94; Zn 2.40 0.07 -0.91; O -1.64 2.06 -0.98; O -0.74 -2.71 -0.58; O 2.63 -0.62 1.01; O 1.25 1.36 -2.30; O 1.26 2.48 1.08; O 0.12 -1.42 2.76; In -2.58 -1.83 -0.53; Zn -1.80 -0.91 2.51; Zn 2.40 1.08 1.88; Zn 1.59 2.70 -0.91; O -2.36 -0.47 -2.27; O -1.83 1.09 2.53"}, "end": {"metals_about_the_emptied_site": "InZn3"}, "end_over_the_start_eV": {"r²SCAN": 0.49, "HSE06": 0.48, "DD-PBE0": 0.48, "HISS": 0.37, "HSE06, relaxed": 0.48}, "barrier_eV": {"r²SCAN": 0.66, "HSE06": 0.65, "DD-PBE0": 0.64, "HISS": 0.54, "HSE06, relaxed": 0.65}, "barrier's_range_across_methods": {"eV": 0.12, "percent_of_their_mean": 19}, "repeats": [{"method": "Exact exchange with RPA correlation in our DFT code, on r²SCAN's orbitals, with a screening cutoff of 200 eV and at the same k-point and structures. The program warns of so coarse a mesh, but in one InGaZnO₄ cell a 2×2×2 one moved a level and two barriers by under 0.01 eV (about 1% of a barrier).", "barrier_eV": 0.71}], "notes": ["It has no rates, as the start or the saddle has another imaginary mode, or the saddle none."]}, {"hop": "the vacancy moves", "saddles_on_the_way": 2, "film's_change": {"furthest_move": "O by 1.86 Å", "move_over_0.5_Å": "5 O and 4 Zn", "bonds_broken": "2 In–O and 6 Zn–O", "bonds_made": "1 In–O and 6 Zn–O"}, "saddle": {"its_unstable_mode_moves_most": "O", "moving_O's_metals": "Zn at 1.90 Å (4 O), Zn at 1.93 Å (4 O), Zn at 2.04 Å (4 O)", "atoms_within_3.5_Å_of_the_moving_O_xyz": "O 0.00 0.00 0.00; Zn 0.63 1.66 -0.67; Zn 0.81 -1.63 0.62; Zn -1.87 -0.68 0.46; O -0.88 -1.98 1.59; O 0.37 1.13 -2.59; O -2.68 1.20 0.43; In 2.15 1.15 1.73; Zn -0.35 -0.70 -2.91; O 0.59 2.54 1.70; O 2.35 -0.95 1.95; Zn -1.46 2.66 1.21; O -0.83 3.09 -0.85; O 1.72 -2.81 -0.66; In -2.45 1.89 -1.60", "imaginary_wavenumber_cm⁻¹": 85}, "end": {"metals_about_the_emptied_site": "InZn3"}, "end_over_the_start_eV": {"r²SCAN": 0.9, "HSE06": 0.88, "DD-PBE0": 0.89, "HISS": 0.87}, "barrier_eV": {"r²SCAN": 1.11, "HSE06": 1.12, "DD-PBE0": 1.12, "HISS": 1.12, "HSE06, relaxed": 1.12}, "barrier's_range_across_methods": {"eV": 0.02, "percent_of_their_mean": 2}, "zero-point_change_eV": 0.0, "rates": {"100 °C": {"prefactor_THz": 3.8, "log10_of_the_rate_per_second": {"r²SCAN": -2.4, "HSE06": -2.5, "DD-PBE0": -2.6, "HISS": -2.5, "HSE06, relaxed": -2.5}, "range_in_decades": 0.2}, "250 °C": {"prefactor_THz": 4.1, "log10_of_the_rate_per_second": {"r²SCAN": 1.9, "HSE06": 1.8, "DD-PBE0": 1.8, "HISS": 1.9, "HSE06, relaxed": 1.9}, "range_in_decades": 0.2}, "400 °C": {"prefactor_THz": 4.2, "log10_of_the_rate_per_second": {"r²SCAN": 4.3, "HSE06": 4.2, "DD-PBE0": 4.2, "HISS": 4.3, "HSE06, relaxed": 4.3}, "range_in_decades": 0.1}}, "notes": ["At the end, relaxing in HSE06 led to another structure, with a move of 0.5 Å, so that has no value."]}, {"hop": "the vacancy moves", "saddles_on_the_way": 2, "at_the_highest": "a rearrangement on the way", "film's_change": {"furthest_move": "O by 3.20 Å", "move_over_0.5_Å": "3 O, 3 Zn and 2 In", "bonds_broken": "2 In–O and 5 Zn–O", "bonds_made": "1 In–O and 5 Zn–O"}, "saddle": {"its_unstable_mode_moves_most": "O", "moving_O's_metals": "In at 2.13 Å (5 O), Zn at 2.17 Å (5 O), In at 2.26 Å (6 O), Zn at 2.31 Å (5 O), Zn at 2.37 Å (4 O)", "atoms_within_3.5_Å_of_the_moving_O_xyz": "O 0.00 0.00 0.00; In -0.09 2.13 -0.11; Zn -0.07 -0.33 -2.15; In -1.81 -0.07 1.35; Zn -0.11 -2.31 0.06; Zn 1.12 0.20 2.08; O -0.37 1.54 2.11; O -0.67 -1.82 1.88; O -0.32 1.77 -2.12; O -0.88 -2.15 -1.80; Zn 2.87 -1.26 -0.52; O 1.74 -0.80 -2.71; O 1.73 -2.80 -0.63; O -3.08 -1.35 0.07; O 1.76 2.97 -0.39", "imaginary_wavenumber_cm⁻¹": 63}, "end": {"metals_about_the_emptied_site": "In2Zn2"}, "end_over_the_start_eV": {"r²SCAN": 0.94, "HSE06": 0.96, "DD-PBE0": 0.96, "HISS": 0.93, "HSE06, relaxed": 0.95}, "barrier_eV": {"r²SCAN": 1.26, "HSE06": 1.26, "DD-PBE0": 1.26, "HISS": 1.22, "HSE06, relaxed": 1.27}, "barrier's_range_across_methods": {"eV": 0.06, "percent_of_their_mean": 5}, "zero-point_change_eV": 0.02, "rates": {"100 °C": {"prefactor_THz": 1.8, "log10_of_the_rate_per_second": {"r²SCAN": -4.7, "HSE06": -4.8, "DD-PBE0": -4.8, "HISS": -4.2, "HSE06, relaxed": -5.0}, "range_in_decades": 0.8}, "250 °C": {"prefactor_THz": 2.1, "log10_of_the_rate_per_second": {"r²SCAN": 0.2, "HSE06": 0.2, "DD-PBE0": 0.2, "HISS": 0.6, "HSE06, relaxed": 0.0}, "range_in_decades": 0.6}, "400 °C": {"prefactor_THz": 2.2, "log10_of_the_rate_per_second": {"r²SCAN": 2.9, "HSE06": 2.9, "DD-PBE0": 2.9, "HISS": 3.2, "HSE06, relaxed": 2.8}, "range_in_decades": 0.4}}}]}, {"charge": "0", "start": {"vacant_O_site_in_the_perfect_film": {"its_metals_(and_how_many_O_each_has)": "Zn at 1.97 Å (4 O), Zn at 1.99 Å (4 O), Zn at 2.06 Å (5 O), In at 2.22 Å (6 O)", "Bader_charge_e": -1.27, "electron's_potential_energy_over_the_mean_at_O_eV": -0.15}, "trapped_electrons": {"of_the_highest_filled_level": "Zn with 3 O has 19% (and gains 0.56 e), Zn with 3 O has 13% (and gains 0.35 e), In with 5 O has 5% (and gains 0.17 e)", "closest_of_those_metals": "Zn–Zn at 2.59 Å, against 3.02 in the perfect film"}}, "search": "15 relaxations at neighbouring places, 12 NEBs and 15 saddles", "ionising": "It can give electrons to the conduction band. In r²SCAN the lowest such way found has its top 0.12 eV over the start. That is only an upper bound, and has no rate, since the band lies well over its true edge at this k-point.", "hops": "None with a converged saddle and its electrons trapped all the way was found within about 3.5 eV, which doesn't show that there is none."}], "note_on_the_runs": "A run of rough relaxations has up to four, with the time of all and the steps of the longest.", "run_times": ["rough r²SCAN relaxations of a search, in our DFT code, 8 runs (152 atoms): 184 to 290 s each on 8 vCPUs (AMD EPYC).", "rough r²SCAN bands, with their saddles and descents, in our DFT code, 58 runs (152 atoms): 83 to 2,471 s each on 8 vCPUs (AMD EPYC, Intel Xeon).", "rough r²SCAN relaxations of a search, in our DFT code, 3 runs (152 atoms): 361 to 466 s each on 4 vCPUs (AMD EPYC).", "r²SCAN saddle search and single point, in our DFT code, 4 runs (152 atoms): 245 to 538 s each on 8 vCPUs (AMD EPYC, Intel Xeon).", "single points in HSE06, DD-PBE0, HISS, with the search for lower states, in our DFT code, 6 runs (152 atoms): 35 to 43 s each on one H100.", "HSE06 saddle search and single point, in our DFT code, 3 runs (152 atoms): 22 to 43 s each on one H100.", "r²SCAN relaxation and single point, in our DFT code, 3 runs (152 atoms): 361 to 493 s each on 8 vCPUs (Intel Xeon).", "HSE06 relaxation and single point, in our DFT code, 3 runs (152 atoms): 21 s each on one H100.", "the whole cell's rough r²SCAN force constants, by finite differences, in our DFT code, 4 runs (152 atoms): 145 to 161 s each on one H100.", "single point with r²SCAN, then the RPA, in our DFT code, 2 runs (152 atoms): 72 to 73 s each on one H100."]}